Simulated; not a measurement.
{"title": "B dissolved in CoTi, between its sites and at its vacancies", "series": ["B in intermetallic compounds, at vacancies", "B in intermetallic compounds, between the sites", "Light impurities in CoTi, at Co vacancies", "Light impurities in CoTi, at Ti vacancies", "Light impurities in CoTi, between the sites"], "method": "Plane-wave PAW DFT in VASP 6.6.1, in a neutral periodic cell of the ideal crystal, of fixed size, with no spin–orbit coupling. The supercells have no spin, though PBEsol tested the guest's main structures for a moment. The learned potentials PET-OMat-S 1.0 and PET-MAD-S 1.6 proposed structures and shaped the optimiser's steps, and give none of the values. r²SCAN relaxed them with quicker settings: a coarse 2×2×2 k-mesh, a smearing of 0.2 eV, a cutoff of 400 eV, and softer PAW datasets, some with fewer semicore shells. Those also gave the guest's force constants, by central differences with the host held still. Its final energies are single points at 500 eV, with the recommended or harder datasets, on a 5×5×5 mesh in the coarse mesh's density (Harris's energy), extrapolated from a smearing of 0.1 eV to none. For those each structure was given any symmetry that it had within 0.1 Å, and stretched to those datasets' lattice, which was relaxed at 800 eV. r²SCAN+rVV10, PBEsol and RPBE gave single points at those structures on the coarse mesh, stretched to each one's own lattice (for r²SCAN+rVV10 only to first order, by the pressure), and take r²SCAN's correction for the mesh and its force constants. Each relaxed its own gases and elements.", "search": "Each potential relaxed the guest from starts all over the crystal and within 2.8 Å of each vacancy, and shook the lowest forms. Forms with a neighbour of another element in the vacancy, and the guest at that neighbour's site, were also sought. r²SCAN screened the unlike low ones by single points, and relaxed the likeliest. A lower form can be missed, and the guest meets no other defect or guest. Twenty random cases were searched again, harder and from another seed but with the same potentials. They gave no lower interstitial, and one trap that was 0.04 eV lower. ", "definitions": "A solution energy is that of putting one guest atom in the crystal, in the lowest form found, and is positive where that costs energy. It's static unless it has the zero-point energies, of the guest and the gas alone. At a vacancy the guest may take the empty site or lie beside it, and the removed atom joins its own pure element (hexagonal close-packed Co; hexagonal close-packed Ti), so those energies are lower in a crystal that is poor in that element, and the sites are not for one equilibrium. A binding energy is that gained when an interstitial guest meets a vacancy that is already there. A solubility is the guests per host atom in equilibrium with 1 bar of each named gas, for an ideal gas and guests that don't meet. Above about −2 it only says how far the guest's activity must fall for the solution to be dilute, and any compound that the guest forms with the host would cap it. Values at a temperature count the guest's own harmonic vibrations and its equivalent places, but not the host's vibrations, expansion, melting or changes of phase, which can be worth a decade or two. A relaxation volume is the defect's swelling of the crystal at a fixed shape: the rise in the cell's pressure times its volume, over the bulk modulus for an even scaling of the perfect crystal. A free crystal's can differ much where the crystal is anisotropic or its atoms shift under pressure, and a small one even in sign. The strain energy is roughly what the even swelling would release, and hasn't been taken off.", "known_errors": "We found no sound measurement for this sort of guest and host, so these values are unchecked. In tests, a still finer mesh moved solution and binding energies by up to 0.07 eV (6%) in eight cases, harder datasets at 600 eV by up to 0.04 eV (1%) in six, and a self-consistent density moved five solution energies by up to 0.03 eV (1%). Seventeen metals' vacancies were within 3% of a second program's. The fine mesh's own correction can be 0.6 eV (20 to 60%), so the other methods, which borrow it, aren't wholly independent. The cell's size wasn't tested. Relaxation volumes come from the coarse mesh, and were up to 12% off for five interstitials, and probably about 20% for copper's vacancy, though one doubtful test gave 50%.", "doubts": ["Some of these results are doubtful; see the notes after them."], "host": {"name": "CoTi", "structure": "CsCl type", "space_group": "Pm-3m (221)", "r²SCAN lattice constants, Å": [2.954, 2.954, 2.954], "r²SCAN bulk modulus, under a uniform stretch with no relaxation, GPa": 197, "supercell": "108 sites, about 13 Å or more from their images", "formation energy, eV per atom": {"r²SCAN": -0.28, "PBEsol": -0.41, "RPBE": -0.35}, "r²SCAN mean Bader charges, e": {"Co": -1.3, "Ti": 1.3}}, "forms": {"as an interstitial": {"solution energy, eV": {"from α-rhombohedral B": {"static": {"PBEsol": 0.33, "RPBE": 0.18}}, "from B₂H₆, leaving H₂": {"static": {"r²SCAN": -0.12, "PBEsol": 0.39, "RPBE": 0.32}, "with zero-point energies": {"r²SCAN": -0.47, "PBEsol": 0.08, "RPBE": 0.02}}}, "log₁₀ of the solubility in this form": {"under B₂H₆ and H₂": {"100 °C": {"r²SCAN": 11.1, "PBEsol": 2.4, "RPBE": 3.2}, "400 °C": {"r²SCAN": 9.2, "PBEsol": 3.7, "RPBE": 4.1}, "800 °C": {"r²SCAN": 8.4, "PBEsol": 4.8, "RPBE": 4.7}}}, "other low forms": [{"static energy over that form, eV": {"PBEsol": -0.36, "RPBE": -0.55}, "in r²SCAN": {"form": "The guest lies 1.48 Å from the nearest site, which is one of Co.", "guest's nearest atoms' distances, Å": {"Co": [1.91, 1.91], "Ti": [2.11, 2.11, 2.11, 2.11]}, "guest's Bader charge, e": -1.25, "guest's Bader volume, Å³": 10.2, "strain energy of the fixed cell, eV": 0.08, "atoms around the guest (x y z from it, Å)": "Co 0.00 0.00 1.91; Co 0.00 0.00 -1.91; Ti -1.49 -1.49 0.00; Ti 1.49 1.49 0.00; Ti -1.49 1.49 0.00; Ti 1.49 -1.49 0.00; Co -3.07 0.00 -1.49; Co 0.00 -3.07 -1.49; Co -3.07 0.00 1.49; Co 0.00 -3.07 1.49; Co 3.07 0.00 -1.49; Co 0.00 3.07 -1.49; Co 3.07 0.00 1.49; Co 0.00 3.07 1.49"}}, {"static energy over that form, eV": {"r²SCAN": 0.11, "PBEsol": -0.09, "RPBE": -0.09}, "in r²SCAN": {"form": "The guest lies 1.55 Å from the nearest site, which is one of Co. Sites with no atom of their own within 0.7 Å: Ti (1.6 Å from the guest), Co (2.9 Å from the guest). An atom of Co (2.1 Å from the guest) lies off the sites, or shares one. An atom of Ti (2.2 Å from the guest) lies off the sites, or shares one.", "guest's nearest atoms' distances, Å": {"Co": [1.94, 1.94, 2.12], "Ti": [2.17, 2.18, 2.31, 2.38]}, "guest's Bader charge, e": -0.95, "guest's Bader volume, Å³": 9.5, "strain energy of the fixed cell, eV": 0.09, "atoms around the guest (x y z from it, Å)": "Co -0.62 -1.81 -0.30; Co -0.59 1.85 0.03; Co 1.88 -0.98 0.12; Ti 0.78 0.22 2.01; Ti 1.08 0.05 -1.89; Ti -1.89 0.01 1.32; Ti -1.75 0.04 -1.62; Co 2.06 1.56 0.13; Ti 0.94 -2.86 1.27; Ti 0.91 2.85 -1.59; Co -0.43 -1.73 3.00; Ti 1.08 -2.87 -1.66"}}]}, "at the Co vacancy": {"lone vacancy's formation energy, eV": {"r²SCAN": 0.8, "PBEsol": 1.18, "RPBE": 1.04}, "solution energy, with the making of the vacancy, eV": {"from α-rhombohedral B": {"static": {"r²SCAN": 0.13, "PBEsol": 0.68, "RPBE": 0.65}}, "from B₂H₆, leaving H₂": {"static": {"PBEsol": 0.74, "RPBE": 0.79}, "with zero-point energies": {"r²SCAN": -0.11, "PBEsol": 0.38, "RPBE": 0.44}}}, "binding energy, eV": {"static": {"PBEsol": 0.83, "RPBE": 0.57}, "with zero-point energies": {"r²SCAN": 0.44, "PBEsol": 0.88, "RPBE": 0.62}}, "log₁₀ of the vacancies per host atom that would trap half of the guests": {"100 °C": {"r²SCAN": -5.7, "PBEsol": -13.0, "RPBE": -9.4}, "400 °C": {"r²SCAN": -3.1, "PBEsol": -7.7, "RPBE": -5.9}, "800 °C": {"r²SCAN": -1.9, "PBEsol": -4.9, "RPBE": -4.1}}, "in r²SCAN": {"form": "The guest is on a site of Co, 0.22 Å from its centre.", "guest's nearest atoms' distances, Å": {"Ti": [2.36, 2.36, 2.47, 2.47, 2.47, 2.47, 2.61, 2.61], "Co": [2.39, 2.39]}, "guest's Bader charge, e": -1.53, "guest's Bader volume, Å³": 13.6, "strain energy of the fixed cell, eV": 0.0, "atoms around the guest (x y z from it, Å)": "Ti 1.28 1.28 -1.52; Ti 1.28 1.28 1.52; Co 2.38 -0.19 0.00; Co -0.19 2.38 0.00; Ti -1.59 1.20 1.46; Ti 1.20 -1.59 1.46; Ti -1.59 1.20 -1.46; Ti 1.20 -1.59 -1.46; Ti -1.56 -1.56 -1.40; Ti -1.56 -1.56 1.40; Co -0.13 -0.13 3.29; Co -0.13 -0.13 -3.29; Co -3.33 -0.17 0.00; Co -0.17 -3.33 0.00"}}, "at the Ti vacancy": {"lone vacancy's formation energy, eV": {"r²SCAN": 1.05, "PBEsol": 1.6, "RPBE": 1.43}, "solution energy, with the making of the vacancy, eV": {"from α-rhombohedral B": {"static": {"r²SCAN": 0.12, "PBEsol": 1.05, "RPBE": 1.02}}, "from B₂H₆, leaving H₂": {"static": {"PBEsol": 1.11, "RPBE": 1.16}, "with zero-point energies": {"r²SCAN": -0.11, "PBEsol": 0.76, "RPBE": 0.81}}}, "binding energy, eV": {"static": {"PBEsol": 0.88, "RPBE": 0.59}, "with zero-point energies": {"r²SCAN": 0.69, "PBEsol": 0.92, "RPBE": 0.63}}, "log₁₀ of the vacancies per host atom that would trap half of the guests": {"100 °C": {"r²SCAN": -8.4, "PBEsol": -12.8, "RPBE": -9.0}, "400 °C": {"r²SCAN": -4.3, "PBEsol": -7.3, "RPBE": -5.3}, "800 °C": {"r²SCAN": -2.3, "PBEsol": -4.4, "RPBE": -3.5}}, "the lone vacancy, in r²SCAN": "Its lowest form found isn't the plain one. Site with no atom of its own within 0.7 Å: Co (2.6 Å from the emptied site). An atom of Co (0.1 Å from the emptied site) stands on a site of Ti.", "in r²SCAN": {"form": "The guest lies 0.78 Å from the nearest site, which is one of Ti. Site with no atom of its own within 0.7 Å: Ti (0.8 Å from the guest).", "guest's nearest atoms' distances, Å": {"Co": [2.12, 2.18, 2.18, 2.19], "Ti": [2.43, 2.43, 2.44, 2.5, 2.5]}, "guest's Bader charge, e": -1.01, "guest's Bader volume, Å³": 11.4, "strain energy of the fixed cell, eV": 0.0, "atoms around the guest (x y z from it, Å)": "Co -0.96 1.34 1.33; Co -0.99 1.37 -1.37; Co -0.99 -1.37 1.37; Co -0.99 -1.38 -1.38; Ti 0.94 -2.24 0.06; Ti 0.94 0.06 -2.24; Ti -2.44 0.01 0.01; Ti 0.91 0.02 2.33; Ti 0.91 2.33 0.02; Ti 3.14 0.05 0.05"}}}, "notes_on_the_results": {"doubts": ["With spin, both r²SCAN and PBEsol make this crystal ferromagnetic, which may well be an error of theirs. These runs leave that out.", "With the lowest interstitial the whole cell distorts (its far half by 0.19 Å), so its energy may depend much on the cell's size.", "With the guest at the Ti vacancy the whole cell distorts (its far half by 0.14 Å), so its energy may depend much on the cell's size.", "With the Ti vacancy alone the whole cell distorts (its far half by 0.10 Å), so its energy may depend much on the cell's size."]}, "run_times": ["a perfect crystal, relaxed in r²SCAN in VASP, 5 runs (2 to 12 atoms): 70 to 417 s each on 32 vCPUs (AMD EPYC, Intel Xeon).", "a perfect crystal, relaxed in PBEsol in VASP, 4 runs (2 to 12 atoms): 37 to 209 s each on 32 vCPUs (AMD EPYC, Intel Xeon).", "a perfect crystal, relaxed in RPBE in VASP, 4 runs (2 to 12 atoms): 44 to 324 s each on 32 vCPUs (AMD EPYC, Intel Xeon).", "a perfect crystal, relaxed in r²SCAN+rVV10 in VASP, 4 runs (2 to 12 atoms): 136 to 400 s each on 32 vCPUs (AMD EPYC, Intel Xeon).", "a reference gas, relaxed in r²SCAN in VASP, with its vibrations, 2 runs (2 to 8 atoms): 197 to 926 s each on 16 vCPUs (AMD EPYC).", "a reference gas, relaxed in PBEsol in VASP, with its vibrations, 2 runs (2 to 8 atoms): 195 to 347 s each on 16 vCPUs (AMD EPYC).", "a reference gas, relaxed in RPBE in VASP, with its vibrations, 2 runs (2 to 8 atoms): 90 to 338 s each on 16 vCPUs (AMD EPYC).", "a reference gas, relaxed in r²SCAN+rVV10 in VASP, with its vibrations, 2 runs (2 to 8 atoms): 550 to 2,376 s each on 16 vCPUs (AMD EPYC).", "single points in r²SCAN and r²SCAN+rVV10 in VASP, with Bader charges by critic2, and r²SCAN's levels on the fine mesh, 14 runs (107 to 109 atoms): 4,336 to 20,565 s each on 32 vCPUs (AMD EPYC, Intel Xeon).", "a PBEsol single point in VASP, on the coarse mesh, 14 runs (107 to 109 atoms): 1,347 to 2,975 s each on 16 vCPUs (AMD EPYC, Intel Xeon).", "a RPBE single point in VASP, on the coarse mesh, 14 runs (107 to 109 atoms): 1,286 to 2,829 s each on 16 vCPUs (AMD EPYC, Intel Xeon).", "a search for forms and paths with the learned potential PET-OMat-S 1.0, which only proposes structures (109 atoms): 782 s on 8 vCPUs (AMD EPYC).", "a search for forms and paths with the learned potential PET-MAD-S 1.6, which only proposes structures (109 atoms): 2,570 s on 8 vCPUs (AMD EPYC).", "the choice of the next runs, with any further paths from the learned potential PET-OMat-S 1.0, 8 runs: 3 to 81 s each on 4 vCPUs (AMD EPYC, Intel Xeon).", "a r²SCAN single point in VASP, to screen a proposed structure, 105 runs (107 to 109 atoms): 1,145 to 4,204 s each on 16 vCPUs (AMD EPYC, Intel Xeon).", "a r²SCAN relaxation in VASP, with the guest's force constants, 15 runs (108 to 109 atoms): 2,923 to 19,610 s each on 32 vCPUs (AMD EPYC, Intel Xeon).", "a r²SCAN search for a saddle in VASP, with the guest's force constants and a descent to its ends, 14 runs (109 atoms): 3,792 to 25,060 s each on 32 vCPUs (AMD EPYC, Intel Xeon).", "a r²SCAN search for a saddle in VASP, from an elastic band, with the guest's force constants and a descent to its ends, 3 runs (109 atoms): 17,325 to 42,351 s each on 32 vCPUs (AMD EPYC, Intel Xeon).", "the choice of the next runs, with any further paths from the learned potential PET-OMat-S 1.0, 5 runs: 2 to 10 s each on 16 vCPUs (AMD EPYC 9755, Intel Xeon 6975P-C).", "a loose r²SCAN elastic band in VASP, to start a search for a saddle, 2 runs (109 atoms): 8,527 to 13,378 s each on 32 vCPUs (AMD EPYC, Intel Xeon).", "a learned potential's force constants, which shape the optimiser's steps, 2 runs (109 atoms): 57 to 58 s each on 16 vCPUs (AMD EPYC 9755).", "PBEsol single points in VASP, with and without spin, 4 runs (108 to 109 atoms): 4,879 to 6,147 s each on 16 vCPUs (AMD EPYC).", "a search for single sites' forms with the learned potential PET-MAD-S 1.6, which only proposes structures, 2 runs (107 atoms): 368 to 523 s each on 4 vCPUs (AMD EPYC).", "a search for single sites' forms with the learned potential PET-OMat-S 1.0, which only proposes structures, 2 runs (107 atoms): 282 to 311 s each on 4 vCPUs (AMD EPYC).", "a r²SCAN relaxation in VASP, 3 runs (107 atoms): 1,769 to 8,764 s each on 32 vCPUs (Intel Xeon).", "a search for the guest's forms at a vacancy with the learned potential PET-OMat-S 1.0, which only proposes structures, 4 runs (108 atoms): 82 to 202 s each on 8 vCPUs (AMD EPYC, Intel Xeon).", "a search for the guest's forms at a vacancy with the learned potential PET-MAD-S 1.6, which only proposes structures, 2 runs (108 atoms): 266 to 318 s each on 8 vCPUs (AMD EPYC)."]}